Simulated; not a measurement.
{"material": "amorphous Si₅₆Al₂₅Ta₁₉ oxynitride with 29% N", "family": "silicate, aluminate and oxynitride glasses", "design": {"Al": 25, "Mg": 0, "Sr": 0, "La": 0, "Y": 0, "Sc": 0, "Ta": 19, "Ti": 0, "nitrogen": 29}, "nominal_atomic_percent": {"Si": 20.58, "Al": 9.19, "Ta": 6.98, "O": 44.9, "N": 18.34}, "method": "One small cell of this glass, which a learned potential quenched from the melt. r²SCAN in the DFT code relaxed the atoms without spin, in a cell whose volume the potential had set, and HSE06 was run on the result. A gap lies between a cell's highest filled and lowest empty levels at Γ, so tail and defect states count. The formation energy is from the elements' crystals and O₂ and N₂ molecules, with no correction. The quench is many orders of magnitude faster than any real melt's, and the glass has no hydrogen or pores, so a deposited film may be denser or lighter. This composition may crystallise, unmix or lose nitrogen when it is really melted.", "check_against_measurements": "None of these values has been checked against measurements.", "atoms_in_the_cell": {"Al": 8, "N": 15, "O": 36, "Si": 17, "Ta": 5}, "shows_crystalline_order": false, "formation_energy_ev_per_atom": -2.357, "r2scan_gap_ev": 3.091, "hse06_gap_ev": 4.09, "relaxation": {"converged": true, "steps": 6, "energy_change_ev": -0.163, "largest_force_left_ev_per_angstrom": 0.053}, "structure_from_the_learned_potential": {"cubic_cell_side_angstrom": 10.279, "positions_angstrom": {"Al": [[10.235, 4.189, 7.791], [7.407, 3.636, 6.515], [5.609, 8.187, 0.378], [8.419, 4.751, 4.356], [0.48, 3.128, 0.361], [6.261, 5.602, 10.132], [2.586, 3.501, 8.069], [7.963, 1.394, 4.383]], "N": [[7.75, 4.693, 2.595], [6.714, 0.499, 5.422], [5.921, 9.458, 1.832], [9.125, 0.101, 5.069], [4.805, 0.314, 7.349], [1.355, 4.439, 1.355], [2.957, 7.559, 8.166], [9.397, 6.208, 0.746], [5.242, 7.107, 7.086], [2.175, 3.509, 3.907], [7.67, 1.553, 2.55], [3.833, 8.979, 0.399], [3.747, 2.266, 9.42], [10.166, 5.349, 4.577], [8.358, 10.253, 0.366]], "O": [[7.495, 8.129, 5.932], [4.892, 6.57, 9.734], [2.606, 10.007, 8.322], [0.671, 9.44, 0.08], [8.182, 10.028, 7.694], [1.463, 0.429, 4.407], [2.795, 2.069, 7.081], [3.812, 3.117, 1.765], [3.675, 4.867, 8.086], [10.066, 9.798, 2.559], [3.428, 8.505, 5.343], [10.118, 5.809, 8.376], [3.648, 8.329, 2.861], [8.735, 3.456, 7.532], [0.37, 8.228, 4.627], [5.576, 6.801, 4.492], [8.063, 3.103, 4.899], [3.488, 0.626, 2.466], [6.739, 6.762, 1.166], [0.988, 6.819, 2.608], [1.032, 3.391, 8.986], [8.655, 7.053, 3.247], [0.457, 1.537, 1.048], [1.72, 6.87, 0.151], [8.956, 3.308, 0.366], [5.917, 2.796, 6.739], [2.481, 5.947, 5.096], [3.574, 5.559, 2.696], [6.485, 8.84, 9.333], [7.293, 5.395, 5.773], [7.567, 5.703, 9.056], [1.291, 4.127, 6.583], [6.004, 1.66, 0.701], [4.339, 1.59, 4.962], [8.963, 8.018, 9.061], [5.844, 3.984, 0.409]], "Si": [[6.461, 6.865, 5.896], [6.993, 0.39, 1.424], [10.212, 6.889, 3.836], [1.41, 4.685, 5.054], [8.005, 9.321, 9.164], [0.096, 9.779, 4.166], [3.507, 1.119, 8.183], [5.495, 1.345, 6.157], [4.229, 9.546, 1.951], [8.139, 6.241, 1.913], [10.007, 0.1, 1.027], [0.793, 6.042, 1.177], [9.004, 6.425, 9.326], [4.687, 2.687, 0.421], [4.167, 6.356, 8.24], [7.896, 9.747, 6.09], [2.701, 4.213, 2.362]], "Ta": [[3.755, 6.92, 4.056], [7.517, 3.15, 1.446], [2.826, 1.615, 3.937], [2.258, 8.565, 9.756], [3.999, 8.767, 7.048]]}}, "structure_relaxed_by_dft": {"cubic_cell_side_angstrom": 10.279, "positions_angstrom": {"Al": [[10.231, 4.188, 7.788], [7.422, 3.618, 6.515], [5.583, 8.181, 0.373], [8.425, 4.735, 4.348], [0.461, 3.13, 0.372], [6.267, 5.593, 10.122], [2.586, 3.48, 8.105], [7.967, 1.387, 4.364]], "N": [[7.771, 4.696, 2.588], [6.71, 0.533, 5.41], [5.896, 9.455, 1.832], [9.109, 0.07, 5.035], [4.816, 0.352, 7.354], [1.364, 4.446, 1.343], [2.993, 7.568, 8.177], [9.405, 6.202, 0.722], [5.271, 7.06, 7.118], [2.174, 3.497, 3.892], [7.702, 1.538, 2.53], [3.794, 8.96, 0.444], [3.735, 2.266, 9.411], [10.172, 5.341, 4.566], [8.345, 10.226, 0.37]], "O": [[7.45, 8.134, 5.905], [4.889, 6.556, 9.757], [2.653, 10.0, 8.319], [0.694, 9.493, 0.069], [8.138, 10.025, 7.682], [1.456, 0.435, 4.454], [2.754, 2.062, 7.089], [3.832, 3.16, 1.735], [3.684, 4.839, 8.12], [10.108, 9.787, 2.554], [3.511, 8.494, 5.406], [10.112, 5.814, 8.355], [3.588, 8.365, 2.908], [8.739, 3.449, 7.533], [0.395, 8.213, 4.626], [5.552, 6.759, 4.506], [8.099, 3.092, 4.904], [3.476, 0.66, 2.474], [6.759, 6.757, 1.154], [0.99, 6.829, 2.585], [1.016, 3.395, 8.996], [8.679, 7.061, 3.229], [0.441, 1.557, 1.082], [1.714, 6.88, 0.126], [8.932, 3.332, 0.369], [5.897, 2.838, 6.7], [2.48, 5.93, 5.092], [3.575, 5.571, 2.712], [6.434, 8.876, 9.329], [7.324, 5.394, 5.765], [7.558, 5.712, 9.036], [1.289, 4.119, 6.577], [5.992, 1.659, 0.745], [4.322, 1.588, 4.969], [8.926, 8.019, 9.058], [5.877, 3.959, 0.357]], "Si": [[6.467, 6.837, 5.905], [6.989, 0.384, 1.422], [10.229, 6.881, 3.826], [1.414, 4.671, 5.056], [7.972, 9.319, 9.149], [0.104, 9.76, 4.166], [3.518, 1.13, 8.164], [5.495, 1.364, 6.165], [4.202, 9.557, 1.983], [8.159, 6.25, 1.899], [10.009, 0.112, 1.03], [0.8, 6.051, 1.156], [8.997, 6.423, 9.301], [4.698, 2.683, 0.395], [4.158, 6.338, 8.254], [7.876, 9.751, 6.075], [2.711, 4.221, 2.352]], "Ta": [[3.74, 6.936, 4.075], [7.505, 3.157, 1.458], [2.807, 1.606, 3.97], [2.242, 8.577, 9.738], [4.097, 8.769, 7.098]]}}, "run_times": ["a learned potential's quench at 7 K/ps in LAMMPS, 4 melts to a run, 4 runs (400 atoms): 2,966 to 3,001 s each on 4 vCPUs (AMD EPYC).", "a learned potential's quench of 6 small cells in LAMMPS (82 atoms): 177 s on 4 vCPUs (AMD EPYC).", "r²SCAN relaxation, 6 runs (79 to 82 atoms): 32 to 54 s each on 16 vCPUs (Intel Xeon).", "r²SCAN single point, 6 runs (79 to 82 atoms): 8 to 11 s each on 16 vCPUs (Intel Xeon).", "HSE06 single point, 6 runs (79 to 82 atoms): 16 to 26 s each on 16 vCPUs (Intel Xeon)."]}